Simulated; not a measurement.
{"property": "local vibrational modes of a defect", "host": "bixbyite In₂O₃", "formula": "In2O3", "defect": "Si on a site of In paired with an interstitial O", "symbol": "Si_In–O_i", "charge": "+1", "space_group_of_the_host": "Ia-3", "series": ["Local modes of an interstitial O paired with another defect, in bixbyite In₂O₃", "Local modes of Si_In–O_i in bixbyite In₂O₃, by charge", "Local modes of Si_In–O_i(+1) across hosts"], "method": "Every value is calculated by DFT, and not measured, in the plane-wave PAW program VASP 6.6.1, and is in the meta-GGA r²SCAN unless it's under another method's name. The cell has 80 sites, on the lattice of r²SCAN in our DFT code, with one mean-value k-point, a cutoff of 500 eV and the PAW files In_d, O_GW_new and Si. Its charge has a uniform background, and its forces no correction for that. Each run began with a rough one in PBEsol, from neutral atoms, whose mismatch in charge can set off a BRMIX warning there. The form and spin that it starts from were the lowest at this charge in HSE06, in a search of many sites, shapes and spins in our DFT code, on an earlier build, in which this charge is stable for some Fermi levels. That leaves out states whose carrier spreads into the host's bands. Such a search misses a lower form in about 4% of cases. r²SCAN relaxed that start, and moved each light atom (Si#2 and O#1) by ±0.02 Å along three axes. The other force constants began as the perfect supercell's in r²SCAN, with guessed springs for new bonds. Those that a local mode needs were then calculated, by further moves along it, until at least 95% of it lay along calculated moves. That analysis is by our own code. To compare methods, the screened hybrid HSE06 and the GGAs PBEsol and RPBE were each set to relax the defect in that cell, and to move it there along the highest of those modes, up to three (only the highest of a degenerate set), allowing for a small change in their shape. All keep that one lattice. Each method's own would change its values. There is no dispersion term, spin–orbit coupling, temperature or zero-point expansion of the lattice.", "lab_check": "For modes of heavier atoms, r²SCAN passed a check against 45 measured lines in semiconductors, with none in an oxide. It found no mode for one. Its harmonic values of the rest were 2.0% off on average and 9% at worst, and its changes between defects in one host were 8% off, with the right sign in 269 of the 270 that were over 3%. HSE06 was about 2% off, and PBEsol and RPBE 3 to 4% too low. Over both H and heavier atoms, 45 isotope shifts were 4.6% off. Most of the measured lines were read in abstracts, reviews and tables, and no mode in a gap of the host's bands was among them.", "known_error": "In 95 defects in oxides, nitrides and other crystals with wide gaps, a cell of about twice this size changed local modes by 0.5% on average and 2.6% at most, but for one that relaxed otherwise. A 2×2×2 k-mesh changed those of about 120 defects by 0.2% on average and 3% at most. Harder PAW files at 950 eV changed 115 defects' modes by 0.5% on average and 7% at most. Moving every atom changed three defects' by at most 0.2%. A mode near a band's edge can count as local in one cell and not in another, and one can be missed if it's weakly localised, above all in a gap, or if it lies mostly on a displaced neighbour. Under 1,000 cm⁻¹ HSE06's values, which come from its forces, are now and then rough. ", "definitions": "A local mode here lies outside the perfect crystal's phonon bands (over 1% above their top, or in a gap and 2.5% clear of them), and has at least 30% of its kinetic energy on the light atoms and their neighbours. The defect's other atoms may have modes of their own, which are given apart, and only where they were calculated and lie over 2% above the bands. The point group is that of the atoms within about 3 Å of the defect, to 0.05 Å. Modes that it makes degenerate are given as one, at their mean, since the cell's shape and its k-points can split them, and can lower the point group too. Wavenumbers are harmonic unless they're called anharmonic, and are for each element's commonest isotope. Whether a mode shows in infrared absorption or Raman scattering isn't calculated. A light atom's force constants and own wavenumbers are with every other atom held, along its three principal axes, and aren't lines of a spectrum. Its quartiles are those of the wavenumbers among which its kinetic energy along that axis is shared once all atoms move. Inside the host's bands these are rough, since they rest mostly on the perfect crystal's force constants, and are no sharp lines. A small v is a vacancy.", "notes": ["The perfect host's force constants were calculated with the PAW file In_d_GW in place of In_d.", "PBEsol has no values, as by our test it relaxed to another structure, or put the unpaired electrons elsewhere.", "RPBE has no values, as by our test it relaxed to another structure, or put the unpaired electrons elsewhere."], "structure_in_r²SCAN": {"shape": "One O lies between the sites, with 1 O at 1.47 Å and 1 Si at 1.74 Å. One Si lies 0.42 Å from a 6-fold site of In, with 5 O at 1.69 to 1.93 Å. Those two atoms are 1.74 Å apart.", "point_group": "C1", "atoms_Å": {"O#1": "0.000 0.000 0.000", "Si#2": "0.935 -0.082 1.462", "O#3": "-0.904 1.128 -0.293", "O#4": "0.017 -1.282 2.229", "O#5": "2.209 0.664 2.349", "O#6": "1.950 -1.168 0.516", "O#7": "-0.182 1.228 2.335", "O#8": "2.115 1.546 -0.322"}, "largest_force_left_eV/Å": 0.007}, "electrons_in_r²SCAN": {"net_spin_μB": 0, "least_gap_within_one_spin_at_the_k_point_eV": 2.3, "energies_of_other_net_spins_above_it_unrelaxed_eV": {"2 μB": 2.48}}, "top_of_the_host's_phonon_bands_in_r²SCAN": "628 cm⁻¹, from the force constants of a perfect cell of 160 sites. Those lack the long-range field of the longest longitudinal optical waves, which may lie higher, or in a gap. Without that field a gap among the optical bands can also close, and a mode in it then isn't listed.", "local_modes": [{"r²SCAN_wavenumber_cm⁻¹": 930, "degeneracy": 1, "lies": "48% above the host's phonon bands", "motion": "It mainly stretches O#3–O#1.", "shares_of_its_kinetic_energy": {"O#1": 0.59, "O#3": 0.34, "Si#2": 0.06}, "moves_for_a_longest_of_1": {"O#1": "0.62 -0.60 0.50", "Si#2": "-0.11 -0.04 -0.20", "O#3": "-0.42 0.62 -0.10", "O#4": "0.03 0.07 -0.06", "O#5": "0.05 0.02 0.05", "O#6": "-0.05 0.05 0.03"}, "changes_of_bonds_with_those_moves": {"Si#2–O#5": 0.27, "O#1–Si#2": -1.01, "Si#2–O#6": -0.15, "O#1–O#3": 1.7}, "direction_of_O#1's_move": "5° from a ⟨111⟩ direction", "isotopes_in_r²SCAN": [{"change": "³⁰Si in place of ²⁸Si at Si#2", "wavenumber_cm⁻¹": 928, "shift_cm⁻¹": -1.7}, {"change": "¹⁸O in place of ¹⁶O at O#1", "wavenumber_cm⁻¹": 899, "shift_cm⁻¹": -30.7}, {"change": "¹⁸O in place of ¹⁶O at O#3", "wavenumber_cm⁻¹": 913, "shift_cm⁻¹": -17.2}], "by_method_cm⁻¹": {"r²SCAN": 930, "HSE06": 1039}, "methods'_range_as_%_of_their_mean": 11.1}, {"r²SCAN_wavenumber_cm⁻¹": 790, "degeneracy": 1, "lies": "26% above the host's phonon bands", "motion": "It mainly stretches O#4–Si#2.", "shares_of_its_kinetic_energy": {"O#4": 0.67, "Si#2": 0.24}, "moves_for_a_longest_of_1": {"O#1": "0.04 -0.07 -0.06", "Si#2": "0.26 0.34 -0.14", "O#3": "-0.08 0.11 0.00", "O#4": "-0.40 -0.74 0.55", "O#5": "-0.07 -0.04 -0.02", "O#6": "0.09 -0.09 -0.06", "O#7": "-0.08 0.08 0.05", "O#8": "0.00 0.03 -0.05"}, "changes_of_bonds_with_those_moves": {"Si#2–O#4": 1.44, "Si#2–O#5": -0.35, "Si#2–O#6": 0.12, "Si#2–O#7": 0.11, "O#1–O#3": 0.2}, "direction_of_Si#2's_move": "18° from a ⟨111⟩ direction", "isotopes_in_r²SCAN": [{"change": "³⁰Si in place of ²⁸Si at Si#2", "wavenumber_cm⁻¹": 784, "shift_cm⁻¹": -6.1}, {"change": "¹⁸O in place of ¹⁶O at O#4", "wavenumber_cm⁻¹": 762, "shift_cm⁻¹": -28.1}], "by_method_cm⁻¹": {"r²SCAN": 790, "HSE06": 807}, "methods'_range_as_%_of_their_mean": 2.2}, {"r²SCAN_wavenumber_cm⁻¹": 729, "degeneracy": 1, "lies": "16% above the host's phonon bands", "motion": "It mainly stretches O#5–Si#2.", "shares_of_its_kinetic_energy": {"O#5": 0.37, "Si#2": 0.35, "O#1": 0.06, "O#6": 0.05, "O#3": 0.04, "O#4": 0.04}, "moves_for_a_longest_of_1": {"O#1": "-0.01 0.31 0.25", "Si#2": "-0.54 -0.12 -0.49", "O#3": "0.15 -0.29 -0.08", "O#4": "-0.05 -0.21 0.25", "O#5": "0.78 0.24 0.58", "O#6": "0.30 -0.21 -0.08", "O#7": "-0.07 0.14 0.12", "O#8": "0.15 0.02 0.07"}, "changes_of_bonds_with_those_moves": {"Si#2–O#4": 0.13, "Si#2–O#5": 1.68, "O#1–Si#2": -0.88, "Si#2–O#6": 0.32, "Si#2–O#7": 0.19, "O#1–O#3": -0.49}, "direction_of_Si#2's_move": "10° from a ⟨110⟩ direction", "isotopes_in_r²SCAN": [{"change": "³⁰Si in place of ²⁸Si at Si#2", "wavenumber_cm⁻¹": 721, "shift_cm⁻¹": -8.4}, {"change": "¹⁸O in place of ¹⁶O at O#1", "wavenumber_cm⁻¹": 727, "shift_cm⁻¹": -2.1}, {"change": "¹⁸O in place of ¹⁶O at O#5", "wavenumber_cm⁻¹": 716, "shift_cm⁻¹": -13.3}], "by_method_cm⁻¹": {"r²SCAN": 729, "HSE06": 745}, "methods'_range_as_%_of_their_mean": 2.1}, {"r²SCAN_wavenumber_cm⁻¹": 678, "degeneracy": 1, "lies": "8% above the host's phonon bands", "shares_of_its_kinetic_energy": {"O#6": 0.38, "Si#2": 0.18, "O#1": 0.12, "O#3": 0.1, "O#5": 0.04, "O#7": 0.04}, "moves_for_a_longest_of_1": {"O#1": "-0.11 -0.29 -0.46", "Si#2": "-0.15 0.08 0.49", "O#3": "-0.22 0.44 0.17", "O#4": "-0.03 0.03 -0.08", "O#5": "0.30 0.10 0.12", "O#6": "0.67 -0.62 -0.41", "O#7": "-0.27 0.20 -0.03", "O#8": "-0.01 -0.01 -0.08"}, "changes_of_bonds_with_those_moves": {"Si#2–O#4": -0.29, "Si#2–O#5": 0.15, "O#1–Si#2": 0.76, "Si#2–O#6": 1.39, "O#1–O#3": 0.5}, "isotopes_in_r²SCAN": [{"change": "³⁰Si in place of ²⁸Si at Si#2", "wavenumber_cm⁻¹": 674, "shift_cm⁻¹": -4.1}, {"change": "¹⁸O in place of ¹⁶O at O#1", "wavenumber_cm⁻¹": 675, "shift_cm⁻¹": -3.8}, {"change": "¹⁸O in place of ¹⁶O at O#6", "wavenumber_cm⁻¹": 667, "shift_cm⁻¹": -11.7}]}, {"r²SCAN_wavenumber_cm⁻¹": 640, "degeneracy": 1, "lies": "2% above the host's phonon bands, but so near them that the longest longitudinal optical waves, which the cell lacks, may reach it", "shares_of_its_kinetic_energy": {"O#6": 0.1, "O#7": 0.1, "O#8": 0.09, "O#1": 0.09, "O#5": 0.09, "O#3": 0.08, "Si#2": 0.04}, "moves_for_a_longest_of_1": {"O#1": "-0.23 -0.39 -0.80", "Si#2": "0.21 -0.31 0.24", "O#3": "-0.07 0.47 0.72", "O#4": "-0.07 -0.27 -0.03", "O#5": "0.86 0.16 0.21", "O#6": "-0.69 0.72 0.11", "O#7": "-0.81 0.47 -0.18", "O#8": "0.79 -0.13 0.51"}, "changes_of_bonds_with_those_moves": {"Si#2–O#5": 0.67, "O#1–Si#2": 1.11, "Si#2–O#6": -1.08, "Si#2–O#7": 0.93, "O#1–O#3": 0.26}, "isotopes_in_r²SCAN": [{"change": "³⁰Si in place of ²⁸Si at Si#2", "wavenumber_cm⁻¹": 639, "shift_cm⁻¹": -0.8}, {"change": "¹⁸O in place of ¹⁶O at O#1", "wavenumber_cm⁻¹": 637, "shift_cm⁻¹": -3.1}]}], "modes_above_the_bands_on_the_defect's_other_atoms": [{"r²SCAN_wavenumber_cm⁻¹": 651, "atom_with_the_largest_share": "O (53%), 2.6 Å from the nearest light atom, with In at 2.08 Å, In at 2.09 Å and In at 2.14 Å"}], "light_atoms_in_r²SCAN": [{"atom": "Si#2", "neighbours_Å": {"O#4": 1.695, "O#5": 1.723, "O#1": 1.737, "O#6": 1.761, "O#7": 1.931}, "principal_axes": [{"axis": "-0.72 -0.34 -0.60", "force_constant_eV/Å²": 36.4, "own_wavenumber_cm⁻¹": 595, "quartiles_cm⁻¹": [340, 590, 730]}, {"axis": "-0.31 -0.61 0.73", "force_constant_eV/Å²": 28.4, "own_wavenumber_cm⁻¹": 526, "quartiles_cm⁻¹": [240, 510, 680]}, {"axis": "-0.61 0.71 0.33", "force_constant_eV/Å²": 18.6, "own_wavenumber_cm⁻¹": 425, "quartiles_cm⁻¹": [250, 420, 510]}]}, {"atom": "O#1", "neighbours_Å": {"O#3": 1.474, "Si#2": 1.737}, "angle_between_them_°": 122, "principal_axes": [{"axis": "-0.62 0.54 -0.57", "force_constant_eV/Å²": 33.2, "own_wavenumber_cm⁻¹": 751, "quartiles_cm⁻¹": [380, 930, 930]}, {"axis": "0.00 0.72 0.69", "force_constant_eV/Å²": 15.3, "own_wavenumber_cm⁻¹": 510, "quartiles_cm⁻¹": [330, 520, 620]}, {"axis": "0.79 0.43 -0.45", "force_constant_eV/Å²": 4.24, "own_wavenumber_cm⁻¹": 269, "quartiles_cm⁻¹": [170, 260, 310]}]}], "bonds_by_method_Å": {"mean from Si#2 to O#4, O#5, O#1 and O#6": {"r²SCAN": 1.729, "HSE06": 1.723}, "O#1–O#3": {"r²SCAN": 1.474, "HSE06": 1.436}}, "host_crystal": {"primitive_cell_Å": ["5.0785 5.0785 5.0785", "5.0785 -5.0785 -5.0785", "-5.0785 5.0785 -5.0785"], "supercell_matrices": {"80 sites": [[1, 0, 1], [0, 1, 1], [-1, -1, 0]]}}, "run_times": ["r²SCAN relaxation, force constants and local modes, in VASP, in the small cell (81 atoms): 8,607 s on 16 vCPUs (AMD EPYC).", "HSE06 relaxation and displacements, in VASP, in the small cell (81 atoms): 5,264 s on 32 vCPUs (AMD EPYC).", "PBEsol relaxation and displacements, in VASP, in the small cell (81 atoms): 1,098 s on 16 vCPUs (Intel Xeon).", "RPBE relaxation and displacements, in VASP, in the small cell (81 atoms): 1,156 s on 16 vCPUs (AMD EPYC).", "r²SCAN single point at another spin, in VASP, in the small cell (81 atoms): 356 s on 16 vCPUs (AMD EPYC)."]}